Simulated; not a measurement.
{"formula": "CsCeScS5", "space_group": "Cmcm", "property": "Bader charges", "method": {"name": "r²SCAN+rVV10, with Bader's analysis of the density", "program": "our DFT code", "known_error": "In our tests on over 100 crystals, our DFT code's and VASP's mean charges of an element differed by 0.01 e in the median, and by about 0.3 e at most, in perchlorates, where our DFT code's match a calculation with all the electrons."}, "notes": ["Sites are numbered by element in the order of the structure's list, and are given only where an element's atoms differ by 0.05 e or more.", "A Bader charge is not an oxidation state: in a salt it's usually smaller, and in an alloy it also counts how the atoms share the space.", "Our own script averages the atoms' charges, and gives any maximum of the density on a bond between two like atoms of a non-metal or metalloid to those atoms.", "The remaining notes are on the crystal's structure and ground state.", "r²SCAN leaves the 4f electron of trivalent Ce at the Fermi level, which can make an insulator a metal. A partly filled 4f shell has several states in r²SCAN, and a calculation can end in one that is up to 0.1 eV per atom above the lowest."], "caution": "The crystal's structure or ground state is in some doubt; see the notes after the results.", "structure": {"cell": {"a": 3.915, "b": 20.913, "c": 10.09}, "sites": [["Cs", "4c", 0, 0.1617, 0.25], ["Ce", "4c", 0, 0.3841, 0.25], ["Sc", "4a", 0, 0, 0], ["S", "4c", 0, 0.9789, 0.25], ["S", "8f", 0, 0.2, 0.647], ["S", "8f", 0, 0.4182, 0.5154]], "relaxed_in": "r²SCAN+rVV10", "starting_structure": "a guess, made by putting other elements into another crystal's structure, and relaxing or resizing it with learned potentials"}, "values": {"mean_charges_e": {"Cs": 0.82, "Ce": 1.93, "Sc": 1.88, "S": -0.93}, "charges_of_unlike_sites_e": {"S1": -1.17, "S2": -0.54, "S3": -1.19}, "mean_basin_volumes_Å3": {"Cs": 35.0, "Ce": 17.5, "Sc": 10.2, "S": 28.7}}, "ground_state": {"method": "r²SCAN+rVV10", "program": "our DFT code", "energy_above_hull_meV_per_atom": 0, "magnetic_order": "none"}, "notes_on_the_results": {"notes": ["The remaining notes are on the crystal's structure and ground state.", "At its size, the gap in r²SCAN+rVV10 is typically 20 to 40% too narrow, by our tests, and can be under half the real one.", "Its Ce comes out tetravalent, with no moment, which is doubtful in a compound without N, O, F or Cl: in our tests Ce was trivalent in all 30 such compounds that had a gap and a measured structure, though most of their formulas ask for that. So the real crystal, if it exists, may have moments on Ce, and then a narrower gap or none, whatever the method's usual error."]}, "run_times": {"this_property": ["Our DFT code, r²SCAN+rVV10 single point with Bader charges (16 atoms, 120 k-points): 33 s on 16 vCPUs (Intel Xeon)."]}}